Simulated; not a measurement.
{"title": "Ordered monolayers of R–C≡CH (R = phenyl) on bare Ni(111)", "method": "Plane-wave PAW DFT in VASP 6.6.1, at 0 K with no vibrations. rev-vdW-DF2 relaxed the structures, and r²SCAN+rVV10, optB88-vdW and BEEF-vdW are single points on those. The three vdW-DFs use VASP's recommended PAW datasets at 500 eV, and r²SCAN+rVV10 harder ones at 600 eV. The single points have real-space projectors, a dipole correction and on a metal a finer mesh of k-points than the relaxations. Smearing is Gaussian, of 0.15 eV on a metal and otherwise 0.03, and energies are extrapolated to none. At each density, rigid molecules with extended chains were packed from random starts, the learned potential PET-MAD-S with D3 relaxed and varied the best of those, and DFT relaxed the lowest few. The free molecule is the lowest of up to four conformers, with its chain extended. Further searches started with a ring lying flat on the face, and at each density also with an upright molecule beside it. That one had to stay bound to the face. The face is a ferromagnet, with collinear spins.", "known_errors": "This kind of calculation missed our marks against measured monolayers, each of which was compared at its measured density, or else at the one with the lowest energy per molecule. For 33 layers the change of work function was off by 0.5 to 0.6 eV (69 to 87%, by the functional), mostly too negative, which is about as poor as guessing one value. Only 8 of those were measured from a clean face, and there rev-vdW-DF2 was off by 0.4 eV (56%). The tilts of 22 were off by 23° (109%), mostly too large. The thicknesses of 13 were off by 18%, and the densities of 18 by 19%, both mostly too small. The energies are unchecked. A second, harder search of 55 random layers found a packing over 0.1 eV lower for 3 of them, by up to 0.3 eV (16%). It moved their changes of work function, which depend strongly on the packing, by about 0.14 eV (12%) on average, and by up to 1.6 eV. Finer k-points moved 16 layers' energies by at most 0.02 eV (0.3% on average). The layer is a perfect crystal with at most three molecules in its cell, on a flat face. So small a cell can space the heads unevenly, which overstates a layer's crowding. A real layer has disordered chains, domains and pinholes, and may rebuild the face, as thiolates do on Cu, Ag and Au by binding adatoms. The search started from the stated form of the head, with acidic protons free to move, so another form may be lower. No barrier to forming the layer, or to its falling apart, was calculated. The energies leave out the entropy that a gas loses on binding, and any solvent, so they don't by themselves say which density forms. ", "face": {"name": "bare Ni(111)", "made": "The slab was cut from the bulk crystal, with 4 atomic layers. The lowest 2 are held at the bulk's places. It keeps the lattice constants of r²SCAN+rVV10, and was relaxed again in each layer's own cell."}, "molecule": {"formula": "C₈H₆", "smiles": "C#Cc1ccccc1", "R": "phenyl"}, "equation": "R–C≡CH → RCC* + ½ H₂", "notation": "* marks what is on the face, and a negative energy is downhill from the clean face and the gas. A tilt is from the face's normal, and the thickness runs from the clean face's highest atom to each molecule's highest, both other than H, and is averaged over the cell's molecules. The change of work function is that of the vacuum level over the face, against that under the slab. The change of moment is the whole cell's spin less the clean slab's, and is uncertain by about 0.2 μB, a third of a thiolate's.", "layers": [{"molecules_per_nm²": 4.81, "area_per_molecule_Å²": 20.8, "molecules_in_the_cell": 2, "k_points": "4×10, and 3×7 in r²SCAN+rVV10", "energy_of_the_equation_per_molecule_eV": {"rev-vdW-DF2": -2.14, "r²SCAN+rVV10": -2.29, "optB88-vdW": -2.12, "BEEF-vdW": -1.33}, "energy_per_area_in_rev-vdW-DF2_eV_per_nm²": -10.3, "change_of_work_function_eV": {"rev-vdW-DF2": -1.45, "r²SCAN+rVV10": -1.16, "optB88-vdW": -1.41, "BEEF-vdW": -1.25}, "change_of_moment_per_molecule_μB": {"rev-vdW-DF2": -1.4, "r²SCAN+rVV10": -1.2, "optB88-vdW": -1.3, "BEEF-vdW": -1.2}, "work_function_of_the_clean_slab_eV": {"rev-vdW-DF2": 5.37, "r²SCAN+rVV10": 5.02, "optB88-vdW": 5.38, "BEEF-vdW": 5.28}, "tilt_of_each_tail_degrees": [17, 17], "thickness_Å": 5.7, "each_molecule's_bonds_to_the_face_Å": ["C–Ni 1.82, C–Ni 1.87, C–Ni 1.89, C–Ni 2.00, C–Ni 2.10, C–Ni 2.31", "C–Ni 1.85, C–Ni 1.85, C–Ni 1.91, C–Ni 1.97, C–Ni 2.10"], "packings_relaxed_with_the_potential": 68, "DFT's_other_packings_above_it_eV_per_molecule": [0.0, 0.01]}, {"molecules_per_nm²": 3.85, "area_per_molecule_Å²": 26.0, "molecules_in_the_cell": 2, "k_points": "4×9, and 3×6 in r²SCAN+rVV10", "energy_of_the_equation_per_molecule_eV": {"rev-vdW-DF2": -2.22, "r²SCAN+rVV10": -2.31, "optB88-vdW": -2.17, "BEEF-vdW": -1.5}, "energy_per_area_in_rev-vdW-DF2_eV_per_nm²": -8.5, "change_of_work_function_eV": {"rev-vdW-DF2": -1.35, "r²SCAN+rVV10": -1.13, "optB88-vdW": -1.31, "BEEF-vdW": -1.16}, "change_of_moment_per_molecule_μB": {"rev-vdW-DF2": -1.5, "r²SCAN+rVV10": -1.5, "optB88-vdW": -1.5, "BEEF-vdW": -1.3}, "work_function_of_the_clean_slab_eV": {"rev-vdW-DF2": 5.37, "r²SCAN+rVV10": 5.01, "optB88-vdW": 5.38, "BEEF-vdW": 5.28}, "tilt_of_each_tail_degrees": [29, 20], "thickness_Å": 5.5, "each_molecule's_bonds_to_the_face_Å": ["C–Ni 1.81, C–Ni 1.90, C–Ni 1.92, C–Ni 2.06, C–Ni 2.08, C–Ni 2.17", "C–Ni 1.83, C–Ni 1.86, C–Ni 1.91, C–Ni 2.01, C–Ni 2.05, C–Ni 2.42"], "packings_relaxed_with_the_potential": 72, "DFT's_other_packings_above_it_eV_per_molecule": [0.02, 0.07]}, {"molecules_per_nm²": 3.21, "area_per_molecule_Å²": 31.2, "molecules_in_the_cell": 2, "k_points": "5×6, and 4×4 in r²SCAN+rVV10", "energy_of_the_equation_per_molecule_eV": {"rev-vdW-DF2": -2.25, "r²SCAN+rVV10": -2.36, "optB88-vdW": -2.05, "BEEF-vdW": -1.09}, "energy_per_area_in_rev-vdW-DF2_eV_per_nm²": -7.2, "change_of_work_function_eV": {"rev-vdW-DF2": -1.6, "r²SCAN+rVV10": -1.4, "optB88-vdW": -1.56, "BEEF-vdW": -1.41}, "change_of_moment_per_molecule_μB": {"rev-vdW-DF2": -2.0, "r²SCAN+rVV10": -2.1, "optB88-vdW": -2.0, "BEEF-vdW": -1.8}, "work_function_of_the_clean_slab_eV": {"rev-vdW-DF2": 5.37, "r²SCAN+rVV10": 5.03, "optB88-vdW": 5.38, "BEEF-vdW": 5.28}, "tilt_of_each_tail_degrees": [86, 17], "thickness_Å": 4.0, "each_molecule's_bonds_to_the_face_Å": ["C–Ni 1.85, C–Ni 1.87, C–Ni 1.96, C–Ni 1.96, C–Ni 1.99, C–Ni 2.03, C–Ni 2.06, C–Ni 2.06, C–Ni 2.14, C–Ni 2.20, C–Ni 2.24", "C–Ni 1.82, C–Ni 1.85, C–Ni 1.90, C–Ni 1.95, C–Ni 2.16"], "packings_relaxed_with_the_potential": 54, "DFT's_other_packings_above_it_eV_per_molecule": [0.04, 0.06, 0.13], "doubts": ["Some of these results are doubtful; see the notes after them."], "notes_on_the_results": {"doubts": ["A ring has leant over, and binds the metal through its own carbons, so its values are unlike an upright layer's, which in BEEF-vdW is often the lower."]}}], "between_the_densities": {"molecules_per_nm²_with_the_lowest_energy_per_molecule": {"rev-vdW-DF2": 3.21, "r²SCAN+rVV10": 3.21, "optB88-vdW": 3.85, "BEEF-vdW": 3.85}, "one_density_is_within_0.05_eV_of_the_lowest_in_every_method": true, "energy_of_each_added_molecule_eV": {"from 3.21 to 3.85 per nm²": {"rev-vdW-DF2": -2.0, "r²SCAN+rVV10": -2.1, "optB88-vdW": -2.8, "BEEF-vdW": -3.6}, "from 3.85 to 4.81 per nm²": {"rev-vdW-DF2": -1.8, "r²SCAN+rVV10": -2.2, "optB88-vdW": -1.9, "BEEF-vdW": -0.7}}, "note": "An added molecule's energy is a small difference between two layers, which magnifies their errors several times."}, "structure_of_one_layer": {"molecules_per_nm²": 4.81, "cell_Å": [[-9.801, 0.0, 0.0], [0.0, -4.244, 0.0], [0.0, 0.0, 30.0]], "atoms_Å": ["Ni -2.45 -2.83 1.00 held", "Ni -1.23 -3.54 3.00 held", "Ni -9.82 0.00 5.00", "Ni -8.69 -0.78 7.00", "Ni 0.00 -2.83 1.00 held", "Ni -8.58 -3.54 3.00 held", "Ni -7.35 -0.00 5.00", "Ni -6.16 -0.64 7.16", "Ni -1.23 -0.71 1.00 held", "Ni 0.00 -1.41 3.00 held", "Ni -8.59 -2.13 5.00", "Ni -7.34 -2.73 7.01", "Ni -7.35 -2.83 1.00 held", "Ni -6.13 -3.54 3.00 held", "Ni -4.89 -0.01 5.08", "Ni -3.66 -0.74 7.48", "Ni -8.58 -0.71 1.00 held", "Ni -7.35 -1.41 3.00 held", "Ni -6.12 -2.11 5.02", "Ni -4.94 -2.75 7.03", "Ni -4.90 -2.83 1.00 held", "Ni -3.68 -3.54 3.00 held", "Ni -2.47 -0.02 5.03", "Ni -1.25 -0.78 7.00", "Ni -6.13 -0.71 1.00 held", "Ni -4.90 -1.41 3.00 held", "Ni -3.67 -2.11 5.03", "Ni -2.37 -2.88 7.00", "Ni -3.68 -0.71 1.00 held", "Ni -2.45 -1.41 3.00 held", "Ni -1.21 -2.13 5.01", "Ni -9.79 -2.90 7.14", "C -7.49 0.06 8.18", "C -8.70 0.55 8.62", "C -9.19 0.60 10.00", "C -8.49 -0.12 10.98", "C -8.90 -0.11 12.31", "C -10.04 0.62 12.68", "C -10.75 1.34 11.71", "C -10.33 1.33 10.38", "H -7.61 -0.71 10.69", "H -8.35 -0.69 13.05", "H -10.37 0.63 13.72", "H -11.62 1.92 12.00", "H -10.88 1.91 9.63", "C -3.63 -3.33 8.29", "C -4.03 -2.14 8.82", "C -4.43 -1.79 10.19", "C -3.66 -0.89 10.96", "C -3.98 -0.67 12.30", "C -5.09 -1.29 12.87", "C -5.87 -2.16 12.11", "C -5.55 -2.41 10.77", "H -2.80 -0.40 10.50", "H -3.37 0.03 12.88", "H -5.34 -1.10 13.92", "H -6.74 -2.65 12.54", "H -6.15 -3.10 10.17"]}, "run_times": ["rev-vdW-DF2 relaxation of a molecule in VASP, with the learned potential PET-MAD-S choosing the steps (14 atoms): 182 s on 32 vCPUs (AMD EPYC).", "single points of a molecule in VASP, in rev-vdW-DF2, optB88-vdW, BEEF-vdW (14 atoms): 249 s on 32 vCPUs (AMD EPYC).", "single points of a molecule in VASP, in r²SCAN+rVV10 (14 atoms): 200 s on 32 vCPUs (AMD EPYC).", "rev-vdW-DF2 relaxation of a molecule in VASP, with the learned potential PET-MAD-S choosing the steps (2 atoms): 160 s on 8 vCPUs (AMD EPYC).", "single points of a molecule in VASP, in rev-vdW-DF2, optB88-vdW, BEEF-vdW (2 atoms): 206 s on 8 vCPUs (AMD EPYC).", "single points of a molecule in VASP, in r²SCAN+rVV10 (2 atoms): 183 s on 8 vCPUs (AMD EPYC).", "search over packings with the learned potential PET-MAD-S and D3, 5 runs (58 to 74 atoms): 339 to 676 s each on 32 vCPUs (AMD EPYC, Intel Xeon).", "rev-vdW-DF2 relaxation in VASP, with the learned potential PET-MAD-S choosing the steps, 7 runs (58 to 74 atoms): 2,852 to 6,016 s each on 32 vCPUs (AMD EPYC).", "rev-vdW-DF2 relaxation in VASP, with the learned potential PET-MAD-S choosing the steps, 15 runs (24 to 48 atoms): 978 to 6,401 s each on 16 vCPUs (AMD EPYC, Intel Xeon).", "single points in VASP, in rev-vdW-DF2, optB88-vdW, BEEF-vdW, with spin, 16 runs (24 to 74 atoms): 2,890 to 12,352 s each on 32 vCPUs (AMD EPYC, Intel Xeon).", "single points in VASP, in r²SCAN+rVV10, with spin, 6 runs (32 to 74 atoms): 7,702 to 20,762 s each on 32 vCPUs (AMD EPYC, Intel Xeon).", "search over packings with the learned potential PET-MAD-S and D3, 2 runs (37 atoms): 226 to 271 s each on 16 vCPUs (AMD EPYC)."]}